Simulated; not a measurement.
{"material": "amorphous Al₆₅Si₃₅ oxide", "family": "silicate, aluminate and oxynitride glasses", "design": {"Al": 65, "Mg": 0, "Sr": 0, "La": 0, "Y": 0, "Sc": 0, "Ta": 0, "Ti": 0, "nitrogen": 0}, "nominal_atomic_percent": {"Al": 24.3, "Si": 13.08, "O": 62.62}, "method": "One small cell of this glass, which a learned potential quenched from the melt. r²SCAN in the DFT code relaxed the atoms without spin, in a cell whose volume the potential had set, and HSE06 was run on the result. A gap lies between a cell's highest filled and lowest empty levels at Γ, so tail and defect states count. The formation energy is from the elements' crystals and O₂ and N₂ molecules, with no correction. The quench is many orders of magnitude faster than any real melt's, and the glass has no hydrogen or pores, so a deposited film may be denser or lighter. This composition may crystallise or unmix when it is really melted.", "check_against_measurements": "None of these values has been checked against measurements.", "atoms_in_the_cell": {"Al": 20, "O": 52, "Si": 11}, "shows_crystalline_order": false, "formation_energy_ev_per_atom": -3.008, "r2scan_gap_ev": 4.198, "hse06_gap_ev": 5.307, "relaxation": {"converged": true, "steps": 6, "energy_change_ev": -0.079, "largest_force_left_ev_per_angstrom": 0.027}, "structure_from_the_learned_potential": {"cubic_cell_side_angstrom": 10.176, "positions_angstrom": {"Al": [[8.517, 10.169, 1.559], [4.801, 2.014, 2.126], [1.978, 3.281, 4.218], [8.15, 5.374, 1.359], [3.396, 7.917, 3.857], [5.185, 0.639, 6.085], [5.646, 5.116, 3.079], [6.739, 4.967, 9.086], [7.424, 2.443, 6.986], [4.8, 8.821, 8.48], [8.333, 6.825, 4.112], [0.767, 8.581, 2.659], [3.035, 6.844, 6.721], [4.552, 6.806, 0.26], [3.732, 4.519, 8.52], [5.779, 6.26, 6.294], [8.477, 6.813, 6.942], [1.504, 1.093, 1.907], [3.873, 1.553, 9.853], [7.534, 9.482, 6.812]], "O": [[7.31, 5.854, 2.863], [5.248, 0.961, 3.394], [1.911, 1.494, 3.775], [1.692, 7.87, 6.546], [2.166, 5.082, 0.804], [0.927, 2.638, 1.302], [3.721, 6.751, 5.11], [8.34, 8.894, 0.357], [3.27, 1.49, 1.358], [7.169, 7.23, 5.509], [9.813, 6.292, 8.03], [5.715, 8.123, 9.94], [9.293, 8.587, 6.598], [3.573, 0.284, 5.622], [4.623, 7.39, 7.403], [5.693, 2.397, 6.182], [9.559, 7.663, 3.211], [4.649, 4.743, 7.011], [1.787, 9.458, 1.066], [8.115, 1.491, 0.668], [2.35, 5.568, 7.925], [7.062, 5.669, 7.496], [9.787, 4.964, 1.432], [0.288, 3.635, 4.326], [6.451, 9.858, 5.229], [3.499, 2.878, 8.872], [2.049, 9.155, 3.925], [3.551, 10.049, 9.226], [3.325, 3.174, 5.343], [10.144, 0.075, 2.311], [2.654, 4.553, 3.276], [0.515, 4.177, 6.759], [1.087, 9.213, 8.613], [7.0, 3.075, 8.646], [4.989, 5.363, 9.51], [7.215, 4.058, 0.577], [8.273, 3.457, 5.911], [4.404, 6.104, 1.947], [5.675, 10.004, 7.574], [7.507, 8.13, 8.099], [4.938, 8.546, 3.366], [2.213, 7.169, 2.625], [5.598, 4.88, 4.861], [5.55, 1.847, 0.383], [3.162, 7.683, 9.768], [9.186, 5.822, 5.355], [7.324, 9.662, 2.714], [7.565, 6.363, 10.128], [0.56, 4.121, 9.296], [8.061, 0.892, 7.157], [5.287, 3.573, 2.519], [1.012, 0.179, 6.088]], "Si": [[2.748, 5.678, 2.194], [0.666, 9.008, 6.998], [0.711, 5.115, 8.039], [2.139, 0.3, 4.921], [7.052, 2.491, 0.062], [2.263, 9.06, 9.746], [9.616, 4.224, 5.535], [7.39, 7.962, 9.707], [4.759, 3.72, 5.732], [0.78, 4.117, 0.732], [6.017, 9.731, 3.609]]}}, "structure_relaxed_by_dft": {"cubic_cell_side_angstrom": 10.176, "positions_angstrom": {"Al": [[8.509, 0.01, 1.561], [4.795, 1.986, 2.128], [1.978, 3.285, 4.237], [8.146, 5.367, 1.333], [3.419, 7.913, 3.885], [5.185, 0.655, 6.07], [5.668, 5.071, 3.062], [6.722, 4.969, 9.065], [7.443, 2.437, 6.979], [4.818, 8.863, 8.491], [8.343, 6.812, 4.098], [0.759, 8.594, 2.676], [3.035, 6.86, 6.752], [4.557, 6.809, 0.261], [3.716, 4.511, 8.51], [5.723, 6.296, 6.247], [8.456, 6.8, 6.925], [1.478, 1.109, 1.927], [3.862, 1.561, 9.855], [7.553, 9.512, 6.826]], "O": [[7.312, 5.836, 2.847], [5.229, 0.951, 3.413], [1.914, 1.496, 3.795], [1.661, 7.822, 6.474], [2.167, 5.072, 0.831], [0.913, 2.651, 1.314], [3.825, 6.784, 5.174], [8.35, 8.897, 0.358], [3.25, 1.484, 1.36], [7.154, 7.233, 5.477], [9.776, 6.271, 8.035], [5.714, 8.146, 9.957], [9.283, 8.578, 6.589], [3.578, 0.248, 5.632], [4.595, 7.438, 7.446], [5.713, 2.405, 6.173], [9.561, 7.649, 3.185], [4.62, 4.755, 6.99], [1.757, 9.439, 1.055], [8.106, 1.505, 0.661], [2.346, 5.594, 7.959], [7.018, 5.691, 7.472], [9.788, 4.987, 1.425], [0.289, 3.655, 4.302], [6.465, 9.873, 5.239], [3.484, 2.873, 8.86], [2.061, 9.15, 3.927], [3.54, 10.04, 9.243], [3.341, 3.152, 5.346], [10.134, 0.088, 2.333], [2.691, 4.551, 3.305], [0.575, 4.203, 6.725], [1.106, 9.16, 8.589], [6.985, 3.084, 8.63], [4.969, 5.356, 9.503], [7.203, 4.064, 0.552], [8.311, 3.465, 5.944], [4.423, 6.077, 1.939], [5.67, 10.057, 7.586], [7.484, 8.152, 8.095], [4.958, 8.536, 3.386], [2.244, 7.143, 2.662], [5.604, 4.861, 4.843], [5.541, 1.834, 0.379], [3.142, 7.66, 9.809], [9.182, 5.826, 5.359], [7.322, 9.663, 2.715], [7.554, 6.37, 10.105], [0.561, 4.121, 9.295], [8.096, 0.902, 7.19], [5.291, 3.545, 2.496], [1.012, 0.155, 6.087]], "Si": [[2.772, 5.662, 2.211], [0.664, 8.974, 6.971], [0.704, 5.119, 8.036], [2.144, 0.292, 4.929], [7.038, 2.49, 0.044], [2.258, 9.038, 9.748], [9.638, 4.239, 5.53], [7.394, 7.974, 9.705], [4.766, 3.716, 5.726], [0.778, 4.125, 0.727], [6.027, 9.737, 3.62]]}}, "run_times": ["a learned potential's quench at 7 K/ps in LAMMPS, 4 melts to a run, 4 runs (396 to 404 atoms): 3,356 to 3,959 s each on 4 vCPUs (AMD EPYC).", "a learned potential's quench of 6 small cells in LAMMPS (83 atoms): 211 s on 4 vCPUs (AMD EPYC).", "r²SCAN relaxation, 6 runs (80 to 83 atoms): 39 to 115 s each on 16 vCPUs (AMD EPYC, Intel Xeon).", "r²SCAN single point, 6 runs (80 to 83 atoms): 9 to 30 s each on 16 vCPUs (AMD EPYC, Intel Xeon).", "HSE06 single point, 6 runs (80 to 83 atoms): 13 to 26 s each on 16 vCPUs (AMD EPYC, Intel Xeon)."]}